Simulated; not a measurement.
{"property": "ideal shear strength", "host": "CuBe", "host_structure": "B2", "load": "shear on (1 1 2) along [-1 -1 1]", "series": ["Ideal strengths of B2 CuBe", "The ideal strength of B2 crystals in shear on (1 1 2) along [-1 -1 1]"], "definition": "The crystal's (1 1 2) planes, whose normal is z, are sheared evenly towards [-1 -1 1], which is x, with its atoms and the other five stresses relaxed. The ideal strength is the first peak of the true stress against the engineering strain, along a path that keeps the cell's periodicity and the symmetry that the load leaves. It is an upper bound for a crystal with no defects, and real ones usually fail far below it.", "method": "r²SCAN, PBEsol and RPBE each relaxed the crystal and followed its own path, in VASP 6.6.1 (a patched build), in a cell of 2 atoms with 8,192 k-points and Methfessel–Paxton smearing of 0.2 eV. All values are from plane waves to 600 eV and the PAW datasets Cu_GW and Be. Stresses were corrected for the basis's Pulay stress. An optimiser of ours relaxed whatever the load's symmetry leaves free, until what was left should change the stress by about 1% or 0.02 GPa, though a point, even the peak, can be some 6% high where the crystal is about to give way. The highest point was then nudged, within that symmetry, and relaxed again more tightly. A fall of under 2% or 0.12 GPa isn't counted as a peak. The peak is the highest calculated point, so its strain can be off by half a step, and its stress can be about 2% low. The runs had no spin. r²SCAN's path was tested near its highest stress, and further back if it was unstable there. The test took the phonons by finite displacements (Phonopy), at the 16 wavevectors of a supercell of 32 atoms with 192 k-points, and long waves in every direction from the elastic constants under that stress. It misses instabilities at other wavevectors, and any that has healed by that strain. Wavevectors are in the conventional cell's reciprocal vectors. There is no spin–orbit coupling, zero-point motion or temperature.", "known_errors": "On the cases calculated so far, the main method missed its check against published measurements, most of them taken from abstracts or at second hand: a crystal's lowest limit in shear differed from the stress at an indenter's first pop-in by 38% (1.9 GPa) at the median of 22 crystals, and was the higher in 12, and the order was right in 83% of the pairs whose measurements differ by over 30%. In a sample of cases, a finer k-mesh with less smearing moved most peaks by under 1%, but several metals' by up to 7%. Where a curve pauses, the mesh can also decide whether that pause counts as the first peak, and so change the value severalfold. Single points in a second code, our DFT code, on the same structures gave most peak stresses within 2%, and all over 1 GPa within 6%. A metal's first slope is less certain than its peak. ", "doubts": ["Some of these results are doubtful; see the notes after them."], "peak_stress_GPa": {"r2SCAN": 4.63, "PBEsol": 4.77, "RPBE": 4.2}, "agreement": "The methods span 0.57 GPa, or 13% of their mean size.", "strain_at_the_peak_percent": {"r2SCAN": 29.2, "PBEsol": 29.8, "RPBE": 28.0}, "how_the_path_ends": {"r2SCAN, PBEsol and RPBE": "The stress passes through a smooth peak."}, "earlier_instability": "In r²SCAN no tested phonon or long wave is clearly unstable at a strain of 28.0%, where the stress is 98% of its highest.", "peak_stress_over_modulus_under_this_load_r2SCAN": 0.087, "unstrained_crystal": {"space_group": "Pm-3m (221)", "conventional_cell_to_which_the_indices_refer": {"r2SCAN": {"a_ang": 2.672}, "PBEsol": {"a_ang": 2.665}, "RPBE": {"a_ang": 2.72}}, "modulus_under_this_load_from_the_elastic_constants_r2SCAN_GPa": 53, "the_same_from_a_parabola_through_the_path's_first_three_points_r2SCAN_GPa": 51, "structure_r2SCAN": {"cell_ang": [[-1.543, 1.889, 1.091], [-1.543, -1.889, 1.091], [1.543, 0.0, 2.182]], "atoms_ang": ["Cu 0.000 0.000 0.000", "Be -0.771 0.000 2.182"]}}, "path_r2SCAN": {"columns": ["strain_percent", "stress_GPa", "energy_meV_per_atom", "volume_change_percent", "strain_along_z_percent", "the_Cu–Cu_bond_that_stretches_most_ang"], "rows": ["0.0 | 0.0 | 0.0 | 0.0 | 0.0 | 2.672", "1.4 | 0.67 | 0.3 | 0.0 | 0.3 | 2.695", "3.5 | 1.53 | 1.7 | 0.0 | 0.8 | 2.731", "7.0 | 2.56 | 6.1 | 0.2 | 1.8 | 2.794", "10.5 | 3.19 | 11.8 | 0.3 | 2.7 | 2.858", "12.2 | 3.31 | 15.1 | 0.4 | 3.2 | 2.89", "14.0 | 3.44 | 18.5 | 0.5 | 3.7 | 2.923", "17.5 | 3.94 | 25.9 | 0.7 | 4.5 | 2.988", "21.0 | 4.36 | 34.1 | 1.0 | 5.3 | 3.052", "24.5 | 4.25 | 42.6 | 1.3 | 6.0 | 3.116", "26.2 | 4.3 | 46.8 | 1.4 | 6.3 | 3.147", "28.0 | 4.53 | 51.2 | 1.6 | 6.5 | 3.176", "28.6 | 4.61 | 52.8 | 1.6 | 6.5 | 3.186", "29.2 | 4.63 | 54.3 | 1.6 | 6.6 | 3.196", "30.3 | 4.56 | 57.4 | 1.7 | 6.7 | 3.214", "31.5 | 4.41 | 60.3 | 1.8 | 6.7 | 3.232", "35.0 | 3.99 | 68.8 | 2.1 | 6.7 | 3.284"]}, "tests_of_stability_r2SCAN": {"columns": ["strain_percent", "lowest_phonon", "stiffness_of_the_softest_long_wave_GPa"], "rows": ["28.0 | 0.89 THz at q = (0, 0.5, 0.5) | 11.4"]}, "path_PBEsol_strain_percent_and_stress_GPa": "0.0 0.0; 1.4 0.62; 3.5 1.41; 7.0 2.44; 10.5 3.07; 14.0 3.37; 17.5 3.84; 21.0 4.27; 22.8 4.28; 24.5 4.31; 28.0 4.64; 28.9 4.73; 29.8 4.77; 31.5 4.65", "path_RPBE_strain_percent_and_stress_GPa": "0.0 0.0; 1.4 0.5; 3.5 1.24; 7.0 2.2; 10.5 2.75; 12.2 2.85; 14.0 3.0; 17.5 3.47; 21.0 3.86; 22.8 3.85; 24.5 3.91; 28.0 4.2; 31.5 4.09; 35.0 3.83", "at_the_highest_stress_r2SCAN": {"space_group": "C2/m (12)", "stresses_xx_yy_zz_yz_xz_xy_GPa_tension_positive": [-0.02, -0.02, -0.02, 0.0, 4.63, 0.0], "bonds_in_the_cell_with_their_lengths_unstrained_and_here_ang": ["1 Cu–Cu: 2.67 to 3.20", "1 Be–Be: 2.67 to 3.20", "4 Cu–Be: 2.31 to 2.40", "4 Cu–Be: 2.31 to 2.33", "2 Cu–Cu: 2.67 to 2.46", "2 Be–Be: 2.67 to 2.46"], "structure": {"cell_ang": [[-1.238, 1.786, 1.163], [-1.238, -1.786, 1.163], [2.193, 0.0, 2.325]], "atoms_ang": ["Cu 0.000 0.000 0.000", "Be -0.141 0.000 2.325"]}}, "notes_on_the_results": {"doubts": ["In r²SCAN the structure changes abruptly, or the stress dips, just past 21.0% strain and 4.36 GPa, so its highest stress may be another form's.", "In RPBE the structure changes abruptly, or the stress dips, just past 21.0% strain and 3.86 GPa, so its highest stress may be another form's."]}, "run_times": ["r²SCAN relaxation of the crystal, in VASP (2 atoms): 91 s on 16 vCPUs (AMD EPYC).", "r²SCAN relaxations along the path, in VASP, 3 runs (2 atoms): 388 to 1,320 s each on 16 vCPUs (AMD EPYC).", "r²SCAN phonons and stiffness of the unstrained crystal, in VASP (32 atoms): 627 s on 32 vCPUs (AMD EPYC).", "r²SCAN phonons and stiffness of the strained crystal, in VASP (32 atoms): 2,482 s on 32 vCPUs (Intel Xeon).", "PBEsol relaxation of the crystal, in VASP (2 atoms): 21 s on 16 vCPUs (AMD EPYC).", "PBEsol relaxations along the path, in VASP (2 atoms): 767 s on 16 vCPUs (Intel Xeon).", "RPBE relaxation of the crystal, in VASP (2 atoms): 22 s on 16 vCPUs (AMD EPYC).", "RPBE relaxations along the path, in VASP (2 atoms): 879 s on 16 vCPUs (AMD EPYC)."]}